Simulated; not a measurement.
{"formula": "SrGaF5", "space_group": "P2_12_12_1", "property": "effective masses", "method": {"name": "r²SCAN without spin–orbit coupling or phonons, as the bare bands' conductivity masses, averaged over each edge's carriers at 300 K", "program": "The DFT code and BoltzTraP2 26.3.1", "known_error": "We have no test on bands as narrow as its holes', whose masses depend strongly on the functional, and whose real carriers often hop as small polarons, while in our tests the electrons' masses of 12 semiconductors were 8% off HSE06's."}, "notes": ["A carrier's mass is the harmonic mean over directions.", "The distance to the next band is the least at one k-point, among the states within 0.1 eV of the edge.", "Coordinates of k are in the reciprocal axes of the conventional cell.", "The remaining notes are on the crystal's structure and ground state.", "The gap of a halide in r²SCAN is typically 25 to 35% too narrow, by our tests."], "structure": {"cell": {"a": 4.999, "b": 5.457, "c": 13.466}, "sites": [["Sr", "4a", 0.2445, 0.1486, 0.1571], ["Ga", "4a", 0.1881, 0.1407, 0.4101], ["F", "4a", 0.0363, 0.8708, 0.4707], ["F", "4a", 0.061, 0.8555, 0.018], ["F", "4a", 0.0707, 0.64, 0.1921], ["F", "4a", 0.099, 0.0503, 0.8263], ["F", "4a", 0.1705, 0.5786, 0.8547]], "relaxed_in": "r²SCAN", "starting_structure": "a guess, made by putting other elements into another crystal's structure, and relaxing or resizing it with learned potentials"}, "values": {"electron_mass_mₑ": 0.58, "electron_masses_by_direction_mₑ": {"along a": 0.57, "along c": 0.59, "along b": 0.59}, "electron_density_of_states_mass_mₑ": 0.57, "effective_density_of_conduction_states_at_300_K_per_cm3": 1.1e+19, "conduction_bottom_at": "Γ", "distance_to_the_next_conduction_band_eV": 0.54, "hole_mass_mₑ": 8.0, "hole_masses_by_direction_mₑ": {"along a": 4.9, "along b": 9.2, "along c": 16}, "hole_density_of_states_mass_mₑ": 9.7, "effective_density_of_valence_states_at_300_K_per_cm3": 7.5e+20, "valence_top_at": "near k = (0.08, 0, 0)", "distance_to_the_next_valence_band_eV": 0.0}, "ground_state": {"method": "r²SCAN", "program": "dft", "energy_above_hull_meV_per_atom": 16, "magnetic_order": "none"}, "notes_on_the_results": {"notes": ["The remaining notes are on the crystal's structure and ground state.", "The crystal lies 16 meV per atom above another structure of this formula, one built by analogy with a form of SrAlF₅, in space group P2_1/c."]}, "run_times": {"this_property": ["r²SCAN single point with band energies, 6 runs (28 atoms, 36 k-points): from 16 s (bands at 40 k-points) to 66 s (bands at 320 k-points) on 16 vCPUs (AMD EPYC), summing to 3.7 min.", "BoltzTraP2, band interpolation and Boltzmann transport (28 atoms, 16 bands, 303 irreducible k-points): 24 s on 4 vCPUs (Intel Xeon).", "Together these used 60 vCPU-minutes."]}}